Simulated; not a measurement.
{"property": "cleavage with guests", "host": "RuAl", "host_structure": "B2", "plane": "(1 1 0)", "guest": "Cu on Al sites", "coverage": "1.99 per nm², which is 1 in 4 of the plane's own cells", "series": ["The cleavage of B2 RuAl on (1 1 0), with guests on Al sites, 1 in 4 cells", "The cleavage of B2 RuAl on (1 1 0), with Cu on Al sites"], "definition": "The guests lie in an ordered sheet at the cut. The work of separation is the energy to part the crystal at a cut, per unit area, and so is the sum of the two new faces' energies. The rigid one moves the two sides apart with no atom relaxed, and the traction is its slope with the opening. The relaxed work's change for each guest is the guest's energy on the new face less that in the crystal, which is the segregation energy in Rice and Wang's theory of embrittlement. A negative one weakens the crystal. The number of guests is fixed, as in a fast fracture, and every cell is neutral. The relaxed work takes them from their lowest form in the crystal to their lowest on a face, and the rigid one parts the crystal as it has relaxed around them. The rigid values are those of one cut. The cut one layer further along, or one that leaves the guests on the other half, can be weaker. Other defects of the same atoms in the crystal, such as an interstitial guest beside a vacancy, weren't searched, and may be lower. The z axis is the plane's normal, so a slab's upper face is (1 1 0).", "method": "r²SCAN in VASP 6.6.1 (a patched build), on 56 sites that are 14.8 Å thick, in a cell of 7.30 × 7.30 Å at 71°, with about 12.5 Å of vacuum once they're apart. The learned potential PET-MAD ranked the plane's cuts, of which r²SCAN's lowest was taken, and searched the clean faces for a reconstruction in this cell. It then relaxed the guest from the faces' outermost Al sites, and from each sort of Al site in the crystal, in 22 relaxations. r²SCAN relaxed the lowest forms, and every value and structure here is DFT's. In the crystal the plane's lattice and the cell's lean were held, and its height relaxed on the coarser mesh, so the traction at no opening isn't quite zero. The guest was given no moment of its own in its relaxations. In the guest's relaxations, the host's own atoms were given moments only on a face whose clean form has some. Proposed forms in which a layer peels off were left out, since in a metastable crystal they begin another phase. So were clean faces on which the search's heat or hard shakes had put an atom on another element's site, or sunk one metal below another, which takes diffusion. The slab's middle, with 8 of its atoms, was held as in the crystal. The rest was relaxed on 12 k-points, and the energy is on 32 k-points, with Methfessel–Paxton smearing of 0.2 eV and, where its faces differ, a dipole correction. A relaxation had that only if the slab has a gap and its two vacuum levels differ by over 1 eV. The closed cell has the same points in the plane, and its cut was opened by lengthening its third vector, with fewer points along that as it opens, which can move the curve's tail by up to 3% of the work. All values are from plane waves to 600 eV and the PAW datasets Ru_sv_GW, Al and Cu_GW. Stresses were corrected for the basis's Pulay stress. Moments, parallel on each face, were tried on any d elements among the atoms that lose bonds. A magnetic state is given if it's over 4 meV lower, so where moments are just setting in, a traction can be too high by a few per cent of the peak. PBEsol, RPBE and r²SCAN+rVV10 repeated the key energies, and the traction at r²SCAN's peak, as single points on its structures, strained to their own lattices, but for r²SCAN+rVV10, which is on r²SCAN's. The other functionals had the starting moments of r²SCAN's magnetic states, and tried no others. Bader's charges are from critic2. Neighbours are listed out to 3.15 Å, or to 1.22 times the nearest one's distance if that is more, and gaps are those on the k-mesh. There is no spin–orbit coupling, zero-point motion or temperature.", "known_errors": "Values of this sort haven't been checked against measurements. In a few tests, a finer k-mesh, a thicker slab or single points in a second code, our DFT code, moved a guest's change in the relaxed work by about 0.01 eV, or under 1% of its cell's work. A harder search of 9 random cases moved none by over 0.01 eV. Those forms are included, but a face, or a guest on a site, may have a lower one too. The changes in the rigid work and the traction depend far more on the guest's form, and on how it lies to the cut: with N in AlN, two equally low forms give the first as 0.0 and −1.0 eV. ", "doubts": ["Some of these results are doubtful; see the notes after them."], "change_in_the_relaxed_work_eV_per_guest": {"r2SCAN": -0.23, "PBEsol": -0.16, "RPBE": -0.27, "r2SCAN+rVV10": -0.2}, "agreement_on_that_change": "The methods agree on the sign. They span 0.11 eV, or 51% of their mean size.", "change_in_the_relaxed_work_percent": {"r2SCAN": -1.5, "PBEsol": -1.0, "RPBE": -2.0, "r2SCAN+rVV10": -1.1}, "change_in_the_rigid_work_eV_per_guest": {"r2SCAN": -0.18, "PBEsol": -0.11, "RPBE": -0.23, "r2SCAN+rVV10": -0.14}, "change_in_the_peak_traction_percent": {"r2SCAN": -3.0, "PBEsol": -0.6, "RPBE": -1.7, "r2SCAN+rVV10": -2.6}, "agreement_on_the_traction's_change": "A method is within 1.5 percentage points of zero, so the sign is unsure. The methods span 2.4 percentage points, or 122% of their mean size.", "relaxed_work_of_separation_J_per_m2": {"with_guests": {"r2SCAN": 4.79, "PBEsol": 5.01, "RPBE": 4.04, "r2SCAN+rVV10": 5.37}, "clean": {"r2SCAN": 4.87, "PBEsol": 5.06, "RPBE": 4.12, "r2SCAN+rVV10": 5.44}}, "peak_traction_GPa": {"with_guests": {"r2SCAN": 34.3, "PBEsol": 34.7, "RPBE": 29.6, "r2SCAN+rVV10": 35.7}, "clean": {"r2SCAN": 35.3, "PBEsol": 34.9, "RPBE": 30.1, "r2SCAN+rVV10": 36.6}}, "cut": {"bonds_broken_in_the_cell": "16 Ru–Al of 2.58 Å, 8 Ru–Ru of 2.98 Å, 8 Al–Al of 2.98 Å", "outermost_atoms": "4 Ru + 4 Al on both faces", "gap_between_its_atomic_planes_ang": 2.11}, "perfect_crystal_r2SCAN": {"space_group": "Pm-3m (221)", "conventional_cell_to_which_the_indices_refer": {"a_ang": 2.981}, "atoms": [{"element": "Ru", "neighbours_ang": "8 Al at 2.582, 6 Ru at 2.981", "bader_charge_e": -2.05}, {"element": "Al", "neighbours_ang": "8 Ru at 2.582, 6 Al at 2.981", "bader_charge_e": 2.05}]}, "guest_in_the_crystal_r2SCAN": {"distance_from_the_cut's_middle_ang": 1.05, "neighbours_ang": "8 Ru at 2.556, 6 Al at 2.987", "bader_charge_e": 0.06, "expansion_along_the_normal_ang": -0.02, "starts_on_the_coarser_mesh": [{"start": "one of the search's", "ended": "as the one given"}], "structure": {"cell_ang": [[5.962, -4.216, 0.0], [5.962, 4.216, 0.0], [0.0, -2.108, 14.739]], "atoms_ang": ["Ru 0.007 2.107 1.047", "Al -1.490 0.007 1.055", "Ru 0.005 4.219 3.153", "Al -1.490 2.108 3.156", "Ru -0.002 6.323 5.263", "Al -1.490 4.213 5.259", "Ru 0.000 8.431 7.373", "Al -1.490 6.326 7.375", "Ru 0.004 10.544 9.479", "Al -1.490 8.432 9.478", "Ru -0.015 12.649 11.601", "Al -1.490 10.532 11.578", "Ru -0.014 14.734 13.686", "Ru 2.996 2.106 1.033", "Al 1.489 -0.002 1.046", "Ru 2.977 4.211 3.154", "Al 1.487 2.107 3.157", "Ru 2.981 6.324 5.260", "Al 1.491 4.216 5.266", "Ru 2.983 8.432 7.370", "Al 1.491 6.323 7.368", "Ru 2.976 10.536 9.480", "Al 1.487 8.432 9.477", "Ru 2.974 12.648 11.586", "Al 1.489 10.541 11.587", "Ru 2.995 14.776 13.688", "Al 1.496 12.647 13.687", "Ru 5.947 2.106 1.033", "Al 4.471 -0.010 1.057", "Ru 5.966 4.211 3.154", "Al 4.471 2.107 3.155", "Ru 5.962 6.324 5.260", "Al 4.471 4.219 5.261", "Ru 5.960 8.432 7.370", "Al 4.471 6.320 7.373", "Ru 5.967 10.536 9.480", "Al 4.471 8.433 9.479", "Ru 5.969 12.648 11.586", "Al 4.471 10.549 11.577", "Ru 5.948 14.776 13.688", "Al 4.471 12.647 13.687", "Ru 8.936 2.107 1.047", "Al 7.454 -0.002 1.046", "Ru 8.938 4.219 3.153", "Al 7.456 2.107 3.157", "Ru 8.945 6.323 5.263", "Al 7.452 4.216 5.266", "Ru 8.943 8.431 7.373", "Al 7.452 6.323 7.368", "Ru 8.939 10.544 9.479", "Al 7.456 8.432 9.477", "Ru 8.958 12.649 11.601", "Al 7.454 10.541 11.587", "Ru 8.956 14.734 13.686", "Al 7.447 12.647 13.687", "Cu -1.490 12.647 13.687"]}}, "guest_on_a_face_r2SCAN": {"face": "upper", "height_over_the_host's_outermost_atom_ang": 0.04, "neighbours_ang": "2 Ru at 2.556, 4 Ru at 2.568, 2 Al at 3.000, 2 Al at 3.058", "bader_charge_e": -0.01, "moment_muB": 0.1, "work_function_eV": {"upper_face": 4.76, "lower_face": 4.8}, "moment_muB_per_cell": 4.53, "starts_on_the_coarser_mesh": [{"start": "one of the search's", "ended": "as the one given"}], "structure": {"cell_ang": [[5.962, -4.216, 0.0], [5.962, 4.216, 0.0], [0.0, 0.0, 25.1]], "atoms_ang": ["Ru -0.001 2.108 6.253", "Al -1.490 0.000 6.293", "Ru 0.000 4.216 8.371", "Al -1.490 2.108 8.353", "Ru 0.000 6.322 10.456", "Al -1.490 4.216 10.465", "Ru 0.000 8.431 12.574", "Al -1.490 6.324 12.574", "Ru 0.002 10.547 14.678", "Al -1.490 8.431 14.682", "Ru -0.015 12.647 16.855", "Al -1.490 10.519 16.747", "Ru -0.013 14.745 18.839", "Ru 2.982 2.108 6.253", "Al 1.490 0.000 6.292", "Ru 2.981 4.216 8.372", "Al 1.491 2.108 8.353", "Ru 2.981 6.325 10.456", "Al 1.493 4.216 10.466", "Ru 2.981 8.431 12.574", "Al 1.491 6.324 12.574", "Ru 2.979 10.532 14.678", "Al 1.495 8.431 14.689", "Ru 2.967 12.647 16.778", "Al 1.491 10.539 16.754", "Ru 2.994 14.765 18.839", "Al 1.509 12.647 18.899", "Ru 5.961 2.108 6.253", "Al 4.472 0.000 6.292", "Ru 5.962 4.216 8.372", "Al 4.472 2.108 8.353", "Ru 5.962 6.325 10.456", "Al 4.472 4.216 10.466", "Ru 5.962 8.431 12.574", "Al 4.472 6.324 12.574", "Ru 5.964 10.532 14.678", "Al 4.472 8.431 14.705", "Ru 5.976 12.647 16.778", "Al 4.472 10.560 16.747", "Ru 5.949 14.765 18.839", "Al 4.472 12.647 18.822", "Ru 8.944 2.108 6.253", "Al 7.454 0.000 6.292", "Ru 8.943 4.216 8.371", "Al 7.453 2.108 8.353", "Ru 8.943 6.322 10.456", "Al 7.451 4.216 10.466", "Ru 8.943 8.431 12.574", "Al 7.453 6.324 12.574", "Ru 8.941 10.547 14.678", "Al 7.449 8.431 14.689", "Ru 8.958 12.647 16.855", "Al 7.453 10.539 16.754", "Ru 8.956 14.745 18.839", "Al 7.434 12.647 18.899", "Cu -1.490 12.647 18.943"]}}, "clean_slab_r2SCAN": {"work_function_eV": 4.8, "moment_muB_per_cell": 2.61, "largest_move_from_the_crystal's_sites_ang": 0.04}, "rigid_opening_with_guests_r2SCAN": {"columns": ["opening_ang", "energy_J_per_m2", "traction_GPa", "largest_moment_muB"], "rows": ["0 | 0.0 | 0.0 | –", "0.25 | 0.387 | 26.9 | –", "0.45 | 1.012 | 34.2 | –", "0.52 | 1.249 | 34.3 | 0.34", "0.65 | 1.691 | 33.6 | 0.41", "0.9 | 2.476 | 28.8 | 0.46", "1.4 | 3.597 | 16.7 | 0.51", "2.2 | 4.429 | 5.87 | 0.54", "apart | 4.819 | – | 0.55"]}, "rigid_opening_clean_r2SCAN": {"columns": ["opening_ang", "energy_J_per_m2", "traction_GPa", "largest_moment_muB"], "rows": ["0 | 0.0 | 0.04 | –", "0.25 | 0.389 | 27.1 | –", "0.45 | 1.019 | 34.6 | –", "0.53 | 1.299 | 35.3 | –", "0.65 | 1.712 | 34.2 | 0.27", "0.9 | 2.511 | 29.4 | 0.34", "1.4 | 3.653 | 16.9 | 0.35", "2.2 | 4.492 | 5.88 | 0.33", "apart | 4.876 | – | 0.32"]}, "notes_on_the_results": {"doubts": ["From either of two starts, a single point for PBEsol's value kept under half the moments of the state that it repeats, so it may be another magnetic state's.", "From either of two starts, a single point for RPBE's value kept under half the moments of the state that it repeats, so it may be another magnetic state's.", "r²SCAN gave the host's atoms at the faces moments of up to 0.64 μB, though the crystal isn't a magnet. It tends to overstate metals' magnetism."]}, "run_times": ["r²SCAN relaxation of the crystal, in VASP (2 atoms): 242 s on 16 vCPUs (AMD EPYC).", "a search of cuts and their faces on the learned potential PET-MAD (14 atoms): 96 s on 16 vCPUs (AMD EPYC).", "r²SCAN relaxation of a slab, in VASP, 2 runs (14 atoms): 678 to 755 s each on 16 vCPUs (AMD EPYC, Intel Xeon).", "r²SCAN relaxation of a slab, from a shake, in VASP (14 atoms): 1,520 s on 16 vCPUs (AMD EPYC).", "a search of faces in a wider cell on the learned potential PET-MAD (56 atoms): 302 s on 16 vCPUs (AMD EPYC).", "r²SCAN relaxation of a slab, in VASP, 3 runs (56 atoms): 4,147 to 14,049 s each on 32 vCPUs (AMD EPYC, Intel Xeon).", "r²SCAN relaxation of a slab, from a shake, in VASP (56 atoms): 13,866 s on 32 vCPUs (AMD EPYC).", "a search of a guest's sites on the learned potential PET-MAD (56 atoms): 96 s on 16 vCPUs (AMD EPYC).", "r²SCAN single point of the closed cell, in VASP, 3 runs (56 atoms): 1,090 to 2,026 s each on 32 vCPUs (AMD EPYC).", "r²SCAN single point of a slab, in VASP, 5 runs (56 atoms): 4,129 to 11,036 s each on 32 vCPUs (AMD EPYC, Intel Xeon).", "r²SCAN single point of a partly opened cut, in VASP, 14 runs (56 atoms): 2,345 to 9,439 s each on 32 vCPUs (AMD EPYC, Intel Xeon).", "PBEsol relaxation of the crystal, in VASP (2 atoms): 28 s on 16 vCPUs (AMD EPYC).", "PBEsol single point of the closed cell, in VASP, 2 runs (56 atoms): 920 to 1,303 s each on 32 vCPUs (AMD EPYC).", "PBEsol single point of a slab, in VASP, 8 runs (56 atoms): 2,849 to 9,210 s each on 32 vCPUs (AMD EPYC, Intel Xeon).", "PBEsol single point of a partly opened cut, in VASP, 3 runs (56 atoms): 1,486 to 5,151 s each on 32 vCPUs (AMD EPYC).", "RPBE relaxation of the crystal, in VASP (2 atoms): 31 s on 16 vCPUs (AMD EPYC).", "RPBE single point of the closed cell, in VASP, 2 runs (56 atoms): 760 to 1,261 s each on 32 vCPUs (AMD EPYC, Intel Xeon).", "RPBE single point of a slab, in VASP, 8 runs (56 atoms): 4,161 to 8,494 s each on 32 vCPUs (AMD EPYC, Intel Xeon).", "RPBE single point of a partly opened cut, in VASP, 3 runs (56 atoms): 1,496 to 6,236 s each on 32 vCPUs (AMD EPYC).", "r²SCAN+rVV10 single point of the closed cell, in VASP, 2 runs (56 atoms): 1,647 to 1,974 s each on 32 vCPUs (AMD EPYC, Intel Xeon).", "r²SCAN+rVV10 single point of a slab, in VASP, 5 runs (56 atoms): 3,779 to 11,688 s each on 32 vCPUs (AMD EPYC, Intel Xeon).", "r²SCAN+rVV10 single point of a partly opened cut, in VASP, 2 runs (56 atoms): 1,692 to 4,595 s each on 32 vCPUs (AMD EPYC, Intel Xeon).", "r²SCAN relaxation of the crystal with its guest, in VASP (56 atoms): 2,411 s on 32 vCPUs (AMD EPYC)."]}